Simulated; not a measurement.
{"material": "R-3m MgCN₂(01-12) on I23 Bi₁₂GeO₂₀(100)", "family": "junctions of semiconductors and insulators", "design": {"substrate": "Bi12GeO20", "film": "MgCN2", "fit": 1}, "method": "One abrupt interface between two stoichiometric slabs in vacuum, at 0 K, with the film strained to the substrate. Indices are on the axes of each space group's standard setting. Each crystal was relaxed beforehand in r²SCAN+rVV10 in VASP. The learned potential PET-MAD ranked its faces and endings, and with D3 chose the arrangement, and but for magnetic metals and some other magnets set the film's thinning and inner displacements and each slab's far face, which DFT holds as they are. r²SCAN+rVV10 in our DFT code (PAW, 480 eV, dipole correction) relaxed up to 6 Å on each side of the interface, and the same atoms of each slab alone, for up to three pairs of endings. The values are those of the pair with the highest work of separation less the cost of its two cuts, which is the potential's less what the bare slabs gain in DFT. That pair's bare substrate is then looked up in a table, made once beforehand, of the slabs that this library's calculations relaxed for the same cut of that face. The lowest in the same cell and on the same k-mesh is taken, unless one on another mesh, or in a smaller cell that tiles this one, is clearly lower. Any with more paired anions is passed over. The table's slab is run as it stands, in this cell and on this k-mesh, and here it's 0.13 J/m² lower than the search's own. So the work of separation, the substrate's bare levels and the dipole are that slab's. The bare film is the search's own, and may not be its lowest. The field that carries the joined cell's band edges to the interface is still fitted with the search's own slab. Band edges are those of the unstrained bulk crystals in HSE06, plus any spin–orbit shift, lined up by the atoms' potentials in each slab's middle, and followed to the interface along any field there. The spin–orbit shifts of Bi₁₂GeO₂₀ are HSE06's own, on that build. They're how far the whole zone's edges move, against the mean potential, when the coupling is turned on.", "check_against_measurements": {"summary": "The valence offsets were compared with published measurements on 103 pairs, whatever face was measured, and the conduction offsets on 40, many of them derived from measured gaps. They were 0.91 and 0.93 eV off (root mean square). Half of the valence offsets were within 0.38 eV, but 19 missed by over 1 eV, and the worst by 3.9 eV. Sorted afterwards, those with a face that is said to be made neutral by a partly filled plane, or with a warning of a field, did no better than predicting no change, and those with a gap of over 6 eV were about 1.2 eV off. The work and the dipole are unchecked. About a fifth of the library was added after this comparison: most of its magnets, ordered alloys and semimetals, every crystal of over 24 atoms, and those with Pr, Nd or a noble gas.", "properties": {"valence offset": {"bar": "missed, with a mean error in a change of 0.92 eV, against a bar of 0.35 and 1.76 for predicting no change", "least_change_taken_as_resolved": "0.95 eV"}, "conduction offset": {"bar": "missed, with a mean error in a change of 0.70 eV, against a bar of 0.35 and 1.42 for predicting no change", "least_change_taken_as_resolved": "0.95 eV"}}}, "known_limit": "Our DFT code often warns that a k-mesh, which is shifted off Γ, lacks the crystal's symmetry. For 107 bulk crystals with that warning, the HSE06 gaps were within 0.1 eV of VASP's. Its effect on the slabs is untested.", "warnings": ["Only those faces of Bi₁₂GeO₂₀ that have small cells were tried, so it may have one of lower energy.", "Nothing tests how far the two crystals would react in time, or whether this interface could be grown. Other faces, endings or oxygen contents can give very different values."], "caution": "Some of these results are doubtful; see the notes after them.", "substrate": {"formula": "Bi12GeO20", "space_group": "I23", "lattice_lengths_A": [10.113, 10.113, 10.113], "face": "(100)", "cells_in_the_ending": 1, "outer_planes_before_relaxing": "O₂, Bi₄O₂ at 0.5 Å, O₄ at 1.2 Å, Bi₄O₂ at 1.8 Å", "on_the_relaxed_bare_face": "each element's outermost atom lies at a depth of 0.0 Å for Bi, 0.3 Å for O and 3.9 Å for Ge", "hse06_gap_eV": 3.22, "r2scan_rvv10_gap_without_spin_orbit_coupling_eV": 2.82, "spin_orbit_coupling_included": true, "bare_ionisation_energy_eV": 5.65, "bare_electron_affinity_eV": 2.43}, "film": {"formula": "MgCN2", "space_group": "R-3m", "lattice_lengths_A": [3.243, 3.243, 14.116], "face": "(01-12)", "cells_in_the_ending": 1, "outer_planes_before_relaxing": "N, MgC at 0.5 Å, N at 0.9 Å, N at 2.6 Å", "on_the_relaxed_bare_face": "each element's outermost atom lies at a depth of 0.0 Å for N, 0.3 Å for C and 0.5 Å for Mg", "note": "The lattice lengths are the unstrained crystal's, and the bare levels the strained film's.", "hse06_gap_eV": 5.03, "r2scan_rvv10_gap_without_spin_orbit_coupling_eV": 4.21, "spin_orbit_coupling_included": false, "bare_ionisation_energy_eV": 6.08, "bare_electron_affinity_eV": 1.05}, "fit": "6 cells of MgCN₂(01-12) on 1 of Bi₁₂GeO₂₀(100), with [01-1-1] along [001], in 102.3 Å² and 300 atoms; the film is strained by +4.0% and −0.1% in the plane and +0.0% along its normal", "values": {"valence_offset_eV": 0.77, "conduction_offset_eV": 2.58, "work_of_separation_J_per_m2": 0.54, "shortest_distance_across_A": 2.02, "interface_dipole_eV": 1.2, "alignment": "staggered (type II), with the lower conduction edge in Bi₁₂GeO₂₀ and the higher valence edge in MgCN₂"}, "standard_errors": {}, "definitions": {"valence_offset_eV": "The film's valence edge less the substrate's.", "conduction_offset_eV": "The film's conduction edge less the substrate's.", "work_of_separation_J_per_m2": "The energy to part the interface into two relaxed slabs, with the film still strained.", "shortest_distance_across_A": "The shortest distance between an atom of the substrate and one of the film.", "interface_dipole_eV": "How far joining raises the film's levels against the substrate's, from where a common vacuum level puts them."}, "search": ["the learned potential PET-MAD, with D3's dispersion, relaxed 64 placings of 2 pairs of endings, and has a work of separation of 0.65 J/m² for this one, against its own bare slabs", "Bi₁₂GeO₂₀ ends, before relaxing and in one cell of its face, in O₂, Bi₄O₂ at 0.5 Å, O₄ at 1.2 Å, Bi₄O₂ at 1.8 Å", "MgCN₂ ends, before relaxing and in one cell of its face, in N, MgC at 0.5 Å, N at 0.9 Å, N at 2.6 Å"], "other_endings": ["with Bi₁₂GeO₂₀ ending in O₂, Bi₂GeO₄ at 1.0 Å, Bi₂ at 1.2 Å, O₂ at 2.0 Å, the search's own cells rank 0.05 J/m² behind in the same DFT, and that pair was taken no further"], "bonding": "shortest distance across 2.02 Å (Mg–O, the film's atom first); contacts within 1.17 times their covalent radii and 0.7 Å of both atoms' shortest: Mg–O 3.9 per nm² at 2.02–2.33 Å, N–Bi 1.0 per nm² at 2.44 Å, Mg–Bi 1.0 per nm² at 3.28 Å", "structure": {"cell_A": [[10.113, 0.0, 0.0], [0.0, 10.113, 0.0], [0.0, 0.0, 51.2]], "symbols": "O O Bi Bi O O Ge O O Bi Bi O O O O Bi Bi Bi Bi O O O O O O O O Bi Bi Bi Bi O O O O Bi Bi O O Ge O O Bi Bi O O O O Bi Bi Bi Bi O O O O O O O O Bi Bi Bi Bi O O O O Bi Bi O O Ge O O Bi Bi O O O O Bi Bi Bi Bi O O O O O O O O Bi Bi Bi Bi O O O O Bi Bi O O Ge O O Bi Bi O O O O Bi Bi Bi Bi O O O O O O O O Bi Bi Bi Bi O O N Mg C N N Mg C N N Mg C N N Mg C N N Mg C N N Mg C N N Mg C N N Mg C N N Mg C N N Mg C N N Mg C N N Mg C N N Mg C N N Mg C N N Mg C N N Mg C N N Mg C N N Mg C N N Mg C N N Mg C N N Mg C N N Mg C N N Mg C N N Mg C N N Mg C N N Mg C N N Mg C N N Mg C N N Mg C N N Mg C N N Mg C N N Mg C N N Mg C N N Mg C N N Mg C N N Mg C N N Mg C N N Mg C N N Mg C N N Mg C N N Mg C N N Mg C N", "substrate_atoms": 132, "positions_from_the_learned_potential_A": [[8.97, 1.0, 6.7], [1.14, 9.11, 6.7], [8.58, 6.89, 7.92], [1.54, 3.21, 7.92], [6.22, 2.24, 7.6], [3.9, 7.87, 7.6], [0.0, 10.11, 7.54], [3.36, 2.31, 8.1], [6.75, 7.79, 8.1], [1.97, 7.25, 7.53], [8.15, 2.86, 7.54], [9.19, 9.02, 8.61], [0.92, 1.1, 8.61], [2.46, 5.1, 8.77], [7.65, 5.0, 8.77], [3.31, 10.02, 9.23], [6.8, 0.09, 9.23], [4.95, 3.21, 9.18], [5.17, 6.89, 9.18], [1.92, 8.06, 9.51], [8.2, 2.05, 9.51], [9.6, 6.61, 9.85], [0.51, 3.51, 9.85], [4.98, 8.79, 10.1], [5.13, 1.32, 10.1], [6.86, 6.84, 10.81], [3.25, 3.27, 10.8], [9.95, 1.7, 10.78], [0.16, 8.41, 10.78], [8.11, 5.15, 10.83], [2.0, 4.96, 10.83], [7.62, 9.94, 11.18], [2.49, 0.17, 11.18], [3.97, 6.05, 11.59], [6.15, 4.06, 11.59], [3.29, 1.82, 12.43], [6.83, 8.29, 12.43], [1.35, 7.56, 12.46], [8.76, 2.56, 12.46], [5.06, 5.06, 12.58], [8.76, 7.56, 12.7], [1.35, 2.56, 12.7], [6.83, 1.82, 12.73], [3.29, 8.29, 12.73], [4.03, 4.03, 13.6], [6.08, 6.08, 13.6], [7.61, 0.12, 13.93], [2.5, 9.99, 13.93], [8.29, 4.9, 14.35], [1.82, 5.21, 14.35], [9.96, 8.34, 14.41], [0.15, 1.77, 14.41], [7.04, 3.08, 14.56], [3.08, 7.04, 14.56], [4.93, 1.35, 15.08], [5.18, 8.76, 15.08], [9.99, 3.71, 15.14], [0.12, 6.4, 15.14], [1.98, 1.98, 15.66], [8.13, 8.13, 15.66], [4.9, 6.83, 15.81], [5.21, 3.29, 15.81], [3.23, 0.15, 15.87], [6.88, 9.96, 15.87], [2.56, 4.93, 16.29], [7.56, 5.18, 16.29], [9.09, 1.02, 16.61], [1.02, 9.09, 16.61], [8.34, 6.88, 17.49], [1.77, 3.23, 17.49], [6.4, 2.5, 17.52], [3.71, 7.61, 17.52], [0.0, 0.0, 17.64], [3.71, 2.5, 17.76], [6.4, 7.61, 17.76], [1.77, 6.88, 17.79], [8.34, 3.23, 17.79], [9.09, 9.09, 18.66], [1.02, 1.02, 18.66], [2.56, 5.18, 18.99], [7.56, 4.93, 18.99], [3.23, 9.96, 19.41], [6.88, 0.15, 19.41], [4.9, 3.29, 19.46], [5.21, 6.83, 19.46], [1.98, 8.13, 19.62], [8.13, 1.98, 19.62], [9.99, 6.4, 20.14], [0.12, 3.71, 20.14], [4.93, 8.76, 20.19], [5.18, 1.35, 20.19], [7.04, 7.04, 20.71], [3.08, 3.08, 20.71], [9.96, 1.77, 20.87], [0.15, 8.34, 20.87], [8.29, 5.21, 20.92], [1.82, 4.9, 20.92], [7.65, 9.95, 21.31], [2.45, 0.16, 21.31], [4.01, 6.04, 21.66], [6.11, 4.06, 21.64], [3.35, 1.77, 22.53], [6.78, 8.33, 22.53], [1.3, 7.56, 22.54], [8.83, 2.58, 22.53], [5.08, 5.06, 22.65], [8.66, 7.6, 23.07], [1.5, 2.56, 23.11], [6.93, 1.86, 22.79], [3.2, 8.31, 22.75], [4.15, 3.99, 23.72], [6.02, 6.12, 23.69], [7.62, 0.07, 23.96], [2.51, 10.08, 23.91], [8.28, 4.86, 24.84], [1.77, 5.34, 24.7], [9.65, 8.35, 24.81], [0.52, 1.88, 24.88], [7.01, 2.95, 24.69], [3.1, 7.28, 24.69], [4.79, 1.3, 25.24], [5.29, 8.82, 25.34], [0.09, 3.83, 25.37], [0.04, 6.44, 25.4], [2.18, 1.79, 26.27], [8.01, 8.36, 26.21], [4.9, 6.71, 25.75], [5.05, 3.38, 25.7], [3.27, 10.04, 25.88], [6.84, 0.04, 25.89], [3.0, 5.15, 26.37], [7.2, 5.02, 26.57], [5.46, 3.32, 44.5], [6.74, 5.0, 44.08], [4.29, 3.31, 44.18], [3.1, 3.31, 43.82], [6.52, 5.0, 41.96], [7.9, 3.32, 41.6], [5.37, 1.63, 41.54], [4.22, 1.64, 41.12], [7.5, 3.26, 39.46], [3.86, 1.69, 38.97], [6.39, 3.38, 38.97], [5.27, 3.49, 38.48], [3.48, 4.95, 36.85], [4.9, 3.38, 36.36], [7.42, 5.06, 36.36], [6.31, 1.81, 35.87], [4.52, 3.26, 34.24], [5.93, 1.69, 33.75], [3.4, 3.38, 33.75], [7.35, 3.49, 33.26], [5.56, 5.11, 31.6], [6.95, 3.44, 31.17], [4.38, 1.75, 31.15], [3.24, 1.8, 30.7], [6.62, 3.31, 29.05], [2.81, 1.87, 28.51], [5.46, 3.35, 28.67], [4.32, 3.4, 28.22], [0.4, 3.32, 44.5], [1.69, 5.0, 44.08], [9.34, 3.31, 44.18], [8.16, 3.31, 43.82], [1.46, 5.0, 41.96], [2.84, 3.32, 41.6], [0.32, 1.63, 41.54], [9.28, 1.64, 41.12], [2.44, 3.26, 39.46], [8.92, 1.69, 38.97], [1.33, 3.38, 38.97], [0.22, 3.49, 38.48], [8.54, 4.95, 36.85], [9.95, 3.38, 36.36], [2.37, 5.06, 36.36], [1.25, 1.81, 35.87], [9.57, 3.26, 34.24], [0.88, 1.69, 33.75], [8.46, 3.38, 33.75], [2.29, 3.49, 33.26], [0.5, 5.12, 31.58], [1.91, 3.49, 31.1], [9.47, 1.73, 31.21], [8.32, 1.71, 30.81], [1.54, 3.51, 28.93], [8.1, 1.74, 28.75], [0.36, 3.43, 28.57], [9.32, 3.34, 28.24], [5.46, 6.69, 44.5], [6.74, 8.37, 44.08], [4.29, 6.69, 44.18], [3.1, 6.69, 43.82], [6.52, 8.37, 41.96], [7.9, 6.69, 41.6], [5.37, 5.0, 41.54], [4.22, 5.01, 41.12], [7.5, 6.63, 39.46], [3.86, 5.07, 38.97], [6.39, 6.75, 38.97], [5.27, 6.86, 38.48], [3.48, 8.32, 36.85], [4.9, 6.75, 36.36], [7.42, 8.43, 36.36], [6.31, 5.18, 35.87], [4.52, 6.63, 34.24], [5.93, 5.07, 33.75], [3.4, 6.75, 33.75], [7.35, 6.86, 33.26], [5.59, 8.47, 31.61], [7.01, 6.79, 31.13], [4.43, 5.14, 31.12], [3.31, 5.17, 30.63], [6.64, 6.84, 29.0], [2.9, 5.13, 28.4], [5.51, 6.99, 28.59], [4.38, 7.12, 28.11], [0.4, 6.69, 44.5], [1.69, 8.37, 44.08], [9.34, 6.69, 44.18], [8.16, 6.69, 43.82], [1.46, 8.37, 41.96], [2.84, 6.69, 41.6], [0.32, 5.0, 41.54], [9.28, 5.01, 41.12], [2.44, 6.63, 39.46], [8.92, 5.07, 38.97], [1.33, 6.75, 38.97], [0.22, 6.86, 38.48], [8.54, 8.32, 36.85], [9.95, 6.75, 36.36], [2.37, 8.43, 36.36], [1.25, 5.18, 35.87], [9.57, 6.63, 34.24], [0.88, 5.07, 33.75], [8.46, 6.75, 33.75], [2.29, 6.86, 33.26], [0.51, 8.49, 31.59], [1.9, 6.79, 31.12], [9.46, 5.11, 31.14], [8.32, 5.09, 30.71], [1.68, 6.86, 28.9], [8.01, 5.06, 28.42], [0.47, 6.78, 28.6], [9.42, 6.69, 28.33], [5.46, 10.06, 44.5], [6.74, 1.63, 44.08], [4.29, 10.06, 44.18], [3.1, 10.06, 43.82], [6.52, 1.63, 41.96], [7.9, 10.06, 41.6], [5.37, 8.38, 41.54], [4.22, 8.39, 41.12], [7.5, 10.0, 39.46], [3.86, 8.44, 38.97], [6.39, 0.01, 38.97], [5.27, 0.12, 38.48], [3.48, 1.58, 36.85], [4.9, 0.01, 36.36], [7.42, 1.69, 36.36], [6.31, 8.55, 35.87], [4.52, 10.0, 34.24], [5.93, 8.44, 33.75], [3.4, 0.01, 33.75], [7.35, 0.12, 33.26], [5.52, 1.7, 31.59], [6.96, 0.03, 31.14], [4.44, 8.5, 31.21], [3.28, 8.54, 30.82], [6.65, 0.04, 28.9], [2.96, 8.55, 28.79], [5.45, 0.13, 28.62], [4.28, 0.2, 28.31], [0.4, 10.06, 44.5], [1.69, 1.63, 44.08], [9.34, 10.06, 44.18], [8.16, 10.06, 43.82], [1.46, 1.63, 41.96], [2.84, 10.06, 41.6], [0.32, 8.38, 41.54], [9.28, 8.39, 41.12], [2.44, 10.0, 39.46], [8.92, 8.44, 38.97], [1.33, 0.01, 38.97], [0.22, 0.12, 38.48], [8.54, 1.58, 36.85], [9.95, 0.01, 36.36], [2.37, 1.69, 36.36], [1.25, 8.55, 35.87], [9.57, 10.0, 34.24], [0.88, 8.44, 33.75], [8.46, 0.01, 33.75], [2.29, 0.12, 33.26], [0.52, 1.75, 31.61], [1.89, 0.1, 31.15], [9.49, 8.5, 31.13], [8.36, 8.52, 30.66], [1.56, 0.06, 28.91], [8.18, 8.38, 28.41], [0.4, 0.09, 28.5], [9.37, 0.12, 28.09]], "relaxed_positions_A": [[8.97, 1.0, 6.7], [1.14, 9.11, 6.7], [8.58, 6.89, 7.92], [1.54, 3.21, 7.92], [6.22, 2.24, 7.6], [3.9, 7.87, 7.6], [0.0, 10.11, 7.54], [3.36, 2.31, 8.1], [6.75, 7.79, 8.1], [1.97, 7.25, 7.53], [8.15, 2.86, 7.54], [9.19, 9.02, 8.61], [0.92, 1.1, 8.61], [2.46, 5.1, 8.77], [7.65, 5.0, 8.77], [3.31, 10.02, 9.23], [6.8, 0.09, 9.23], [4.95, 3.21, 9.18], [5.17, 6.89, 9.18], [1.92, 8.06, 9.51], [8.2, 2.05, 9.51], [9.6, 6.61, 9.85], [0.51, 3.51, 9.85], [4.98, 8.79, 10.1], [5.13, 1.32, 10.1], [6.86, 6.84, 10.81], [3.25, 3.27, 10.8], [9.95, 1.7, 10.78], [0.16, 8.41, 10.78], [8.11, 5.15, 10.83], [2.0, 4.96, 10.83], [7.62, 9.94, 11.18], [2.49, 0.17, 11.18], [3.97, 6.05, 11.59], [6.15, 4.06, 11.59], [3.29, 1.82, 12.43], [6.83, 8.29, 12.43], [1.35, 7.56, 12.46], [8.76, 2.56, 12.46], [5.06, 5.06, 12.58], [8.76, 7.56, 12.7], [1.35, 2.56, 12.7], [6.83, 1.82, 12.73], [3.29, 8.29, 12.73], [4.03, 4.03, 13.6], [6.08, 6.08, 13.6], [7.61, 0.12, 13.93], [2.5, 9.99, 13.93], [8.29, 4.9, 14.35], [1.82, 5.21, 14.35], [9.96, 8.34, 14.41], [0.15, 1.77, 14.41], [7.04, 3.08, 14.56], [3.08, 7.04, 14.56], [4.93, 1.35, 15.08], [5.18, 8.76, 15.08], [9.99, 3.71, 15.14], [0.12, 6.4, 15.14], [1.98, 1.98, 15.66], [8.13, 8.13, 15.66], [4.9, 6.83, 15.81], [5.21, 3.29, 15.81], [3.23, 0.15, 15.87], [6.88, 9.96, 15.87], [2.56, 4.93, 16.29], [7.56, 5.18, 16.29], [9.09, 1.02, 16.61], [1.02, 9.09, 16.61], [8.34, 6.88, 17.49], [1.77, 3.23, 17.49], [6.4, 2.5, 17.52], [3.71, 7.61, 17.52], [0.0, 0.0, 17.64], [3.71, 2.5, 17.76], [6.4, 7.61, 17.76], [1.77, 6.88, 17.79], [8.34, 3.23, 17.79], [9.09, 9.09, 18.66], [1.02, 1.02, 18.66], [2.56, 5.18, 18.99], [7.56, 4.93, 18.99], [3.23, 9.96, 19.41], [6.88, 0.15, 19.41], [4.9, 3.29, 19.46], [5.21, 6.83, 19.46], [1.98, 8.13, 19.62], [8.13, 1.98, 19.62], [9.99, 6.4, 20.14], [0.12, 3.71, 20.14], [4.93, 8.76, 20.19], [5.18, 1.35, 20.19], [7.04, 7.04, 20.71], [3.08, 3.08, 20.71], [9.96, 1.77, 20.87], [0.15, 8.34, 20.87], [8.29, 5.21, 20.92], [1.82, 4.9, 20.92], [7.66, 9.94, 21.3], [2.45, 0.17, 21.3], [4.01, 6.04, 21.64], [6.11, 4.05, 21.62], [3.34, 1.76, 22.53], [6.78, 8.33, 22.52], [1.32, 7.55, 22.53], [8.82, 2.59, 22.52], [5.09, 5.06, 22.63], [8.67, 7.61, 23.05], [1.49, 2.55, 23.1], [6.93, 1.86, 22.79], [3.2, 8.31, 22.75], [4.15, 3.99, 23.7], [6.03, 6.12, 23.67], [7.63, 0.07, 23.97], [2.5, 10.08, 23.91], [8.28, 4.86, 24.84], [1.77, 5.36, 24.69], [9.64, 8.36, 24.8], [0.53, 1.88, 24.9], [7.0, 2.95, 24.68], [3.11, 7.28, 24.68], [4.78, 1.3, 25.23], [5.28, 8.83, 25.36], [0.1, 3.84, 25.34], [0.03, 6.45, 25.36], [2.19, 1.8, 26.26], [7.99, 8.36, 26.2], [4.91, 6.72, 25.75], [5.03, 3.38, 25.69], [3.27, 10.04, 25.88], [6.84, 0.05, 25.9], [3.0, 5.15, 26.36], [7.19, 5.01, 26.56], [5.45, 3.31, 44.49], [6.73, 4.99, 44.07], [4.28, 3.31, 44.18], [3.09, 3.31, 43.82], [6.51, 4.99, 41.95], [7.89, 3.31, 41.59], [5.36, 1.63, 41.53], [4.21, 1.64, 41.12], [7.49, 3.26, 39.46], [3.85, 1.69, 38.96], [6.38, 3.37, 38.96], [5.26, 3.49, 38.47], [3.47, 4.94, 36.85], [4.89, 3.37, 36.35], [7.42, 5.06, 36.35], [6.3, 1.8, 35.86], [4.51, 3.26, 34.24], [5.93, 1.69, 33.74], [3.4, 3.37, 33.74], [7.34, 3.49, 33.25], [5.56, 5.1, 31.59], [6.94, 3.43, 31.16], [4.38, 1.75, 31.14], [3.24, 1.8, 30.68], [6.63, 3.29, 29.03], [2.82, 1.88, 28.5], [5.47, 3.35, 28.66], [4.33, 3.42, 28.21], [0.39, 3.31, 44.49], [1.68, 4.99, 44.07], [9.34, 3.31, 44.18], [8.15, 3.31, 43.82], [1.45, 4.99, 41.95], [2.83, 3.31, 41.59], [0.31, 1.63, 41.53], [9.27, 1.64, 41.12], [2.44, 3.26, 39.46], [8.91, 1.69, 38.96], [1.32, 3.37, 38.96], [0.21, 3.49, 38.47], [8.53, 4.94, 36.85], [9.95, 3.37, 36.35], [2.36, 5.06, 36.35], [1.24, 1.8, 35.86], [9.57, 3.26, 34.24], [0.87, 1.69, 33.74], [8.45, 3.37, 33.74], [2.28, 3.49, 33.25], [0.5, 5.13, 31.57], [1.9, 3.49, 31.1], [9.48, 1.72, 31.2], [8.32, 1.7, 30.81], [1.53, 3.52, 28.93], [8.1, 1.73, 28.75], [0.36, 3.42, 28.55], [9.32, 3.32, 28.19], [5.45, 6.68, 44.49], [6.73, 8.36, 44.07], [4.28, 6.68, 44.18], [3.09, 6.68, 43.82], [6.51, 8.36, 41.95], [7.89, 6.68, 41.59], [5.36, 5.0, 41.53], [4.21, 5.01, 41.12], [7.49, 6.63, 39.46], [3.85, 5.06, 38.96], [6.38, 6.74, 38.96], [5.26, 6.86, 38.47], [3.47, 8.31, 36.85], [4.89, 6.74, 36.35], [7.42, 8.43, 36.35], [6.3, 5.17, 35.86], [4.51, 6.63, 34.24], [5.93, 5.06, 33.74], [3.4, 6.74, 33.74], [7.34, 6.86, 33.25], [5.6, 8.46, 31.59], [7.01, 6.78, 31.13], [4.43, 5.14, 31.1], [3.3, 5.18, 30.62], [6.65, 6.82, 28.99], [2.89, 5.13, 28.39], [5.52, 6.99, 28.58], [4.39, 7.14, 28.09], [0.39, 6.68, 44.49], [1.68, 8.36, 44.07], [9.34, 6.68, 44.18], [8.15, 6.68, 43.82], [1.45, 8.36, 41.95], [2.83, 6.68, 41.59], [0.31, 5.0, 41.53], [9.27, 5.01, 41.12], [2.44, 6.63, 39.46], [8.91, 5.06, 38.96], [1.32, 6.74, 38.96], [0.21, 6.86, 38.47], [8.53, 8.31, 36.85], [9.95, 6.74, 36.35], [2.36, 8.43, 36.35], [1.24, 5.17, 35.86], [9.57, 6.63, 34.24], [0.87, 5.06, 33.74], [8.45, 6.74, 33.74], [2.28, 6.86, 33.25], [0.51, 8.49, 31.58], [1.89, 6.8, 31.12], [9.46, 5.1, 31.13], [8.32, 5.08, 30.69], [1.67, 6.88, 28.9], [8.01, 5.05, 28.41], [0.47, 6.78, 28.59], [9.42, 6.68, 28.31], [5.45, 10.05, 44.49], [6.73, 1.62, 44.07], [4.28, 10.05, 44.18], [3.09, 10.05, 43.82], [6.51, 1.62, 41.95], [7.89, 10.05, 41.59], [5.36, 8.37, 41.53], [4.21, 8.38, 41.12], [7.49, 10.0, 39.46], [3.85, 8.43, 38.96], [6.38, -0.0, 38.96], [5.26, 0.12, 38.47], [3.47, 1.57, 36.85], [4.89, 0.0, 36.35], [7.42, 1.68, 36.35], [6.3, 8.54, 35.86], [4.51, 10.0, 34.24], [5.93, 8.43, 33.74], [3.4, -0.0, 33.74], [7.34, 0.12, 33.25], [5.52, 1.69, 31.59], [6.96, 0.02, 31.14], [4.44, 8.51, 31.2], [3.28, 8.55, 30.81], [6.66, 0.03, 28.9], [2.96, 8.55, 28.79], [5.46, 0.13, 28.61], [4.29, 0.22, 28.29], [0.39, 10.05, 44.49], [1.68, 1.62, 44.07], [9.34, 10.05, 44.18], [8.15, 10.05, 43.82], [1.45, 1.62, 41.95], [2.83, 10.05, 41.59], [0.31, 8.37, 41.53], [9.27, 8.38, 41.12], [2.44, 10.0, 39.46], [8.91, 8.43, 38.96], [1.32, -0.0, 38.96], [0.21, 0.12, 38.47], [8.53, 1.57, 36.85], [9.95, 0.0, 36.35], [2.36, 1.68, 36.35], [1.24, 8.54, 35.86], [9.57, 10.0, 34.24], [0.87, 8.43, 33.74], [8.45, -0.0, 33.74], [2.28, 0.12, 33.25], [0.52, 1.75, 31.6], [1.89, 0.11, 31.15], [9.49, 8.5, 31.11], [8.36, 8.5, 30.64], [1.57, 0.06, 28.9], [8.18, 8.37, 28.41], [0.41, 0.08, 28.48], [9.37, 0.11, 28.06]], "largest_force_eV_per_A": 0.073}, "notes_on_the_results": {"warnings": ["Alone, the slab of Bi₁₂GeO₂₀ has rearranged, moving an atom of O by 2.0 Å. Its bare levels are that slab's, and the work is measured against it.", "The method joins the film to the table's slab again only where under 0.5 J/m² of work is left, so this joined cell is the search's own, and may not be the lowest. A lower one would have a higher work, and could have another line-up and dipole.", "The comparison with measurements had each search's own bare slabs and joined cell, so it doesn't test a work that is found this way.", "The comparison with measurements had no search of the whole zone, and took every spin–orbit shift from r²SCAN, so it doesn't test how the edges of Bi₁₂GeO₂₀ are found here."]}, "run_times": ["structure search with the learned potential PET-MAD and D3 (300 atoms): 1,439 s on 16 vCPUs (AMD EPYC).", "r²SCAN+rVV10 potentials and edges of a bulk crystal in our DFT code, 2 runs (4 to 33 atoms): 4 to 10 s each on 16 vCPUs (AMD EPYC).", "HSE06 band edges of a bulk crystal in our DFT code (33 atoms): 19 s on 60 vCPUs (AMD EPYC).", "HSE06 band edges of a bulk crystal in our DFT code (4 atoms): 6 s on 16 vCPUs (AMD EPYC).", "r²SCAN+rVV10 relaxation of a slab in our DFT code, 5 runs (132 to 300 atoms): 101 to 749 s each on 16 vCPUs (AMD EPYC, Intel Xeon).", "r²SCAN+rVV10 single point of a slab in our DFT code, 5 runs (132 to 300 atoms): 42 to 191 s each on 16 vCPUs (AMD EPYC, Intel Xeon).", "r²SCAN+rVV10 single point of the table's slab in our DFT code (132 atoms): 62 s on 16 vCPUs (Intel Xeon).", "HSE06 band edges of Bi₁₂GeO₂₀, at listed points and over the zone, in our DFT code (33 atoms): 41 s on 16 vCPUs (AMD EPYC).", "HSE06 band edges of Bi₁₂GeO₂₀ over the zone, without and with spin–orbit coupling, each started from r²SCAN, in our DFT code (33 atoms): 782 s on 16 vCPUs (Intel Xeon).", "HSE06 band edges of MgCN₂, at listed points and over the zone, in our DFT code (4 atoms): 9 s on 16 vCPUs (AMD EPYC)."]}